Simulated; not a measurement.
{"film": "amorphous In–Hf oxide (In:Hf = 5:1)", "defect": "an oxygen vacancy", "series": "Oxygen vacancies in amorphous In–Hf oxide (In:Hf = 5:1), from site to site", "method": "Plane-wave PAW DFT in our DFT code, at the one k-point (¼, ¼, ¼) and at the film's own fixed lattice. r²SCAN found the structures, with the middle of a smooth cutoff at 330 eV in the searches and then at 540 eV. HSE06, DD-PBE0 and HISS are single points at those structures, at 510 eV. DD-PBE0 has 1/ε∞ = 0.243 of exact exchange, by the film's calculated ε∞, and HISS is a double range-separated hybrid. An even number of electrons was relaxed without spin, and then tested for a lower magnetic state in r²SCAN, but in the hybrids only at saddles with a narrow gap. \"HSE06, relaxed\" is no single point, but has each structure converged again in HSE06. At each charge DFT relaxed starting structures about the site, and for a full shell that stayed there a learned potential proposed more. The lowest form at the site was taken, which needn't be the lowest in the cell. Where hops were searched, it then settled, step by step, into any lower minimum that it reaches with its electrons kept, either over less than 0.2 eV or, if that minimum is no hop away, by a way no higher than its lowest hop. Values are for the settled form unless they say otherwise. A vacancy lies at that O site of the perfect film which is left over when all O are matched to those by the least movement, so it can move while trapped electrons stay on some of the same metals. An ionised one often settles at another site, and its main level then includes that move. Annealing, which wasn't done, would let an ionised one find lower sites and the glass close up further about it, and so raise its levels. Where no other start held two electrons, some moved metals or an O by 1 to 3 Å to make room for them, and how fast such a form arises is unknown. A hop moves an O or H by over 1.5 Å to another site, or changes what an H is bonded to. It keeps any trapped electrons at every minimum and saddle on its way, and in r²SCAN has a barrier back of at least 0.15 eV. Its barrier is r²SCAN's highest saddle over the start, with no zero-point energy or correction for images. Where it has several, those within 0.1 eV of that one were tested too, and some lower ones, as where its prefactor is large. Its rate adds the waiting time over any of them that lengthens the wait by a quarter or more in some method. An untested one may still be the slowest. A rate is along that one way, and counts no time in any minimum but the start. A hop's end may fall further. A single hop may be undone, so these aren't the activation energies of diffusion. Climbing-image nudged elastic bands (NEBs) ran towards the likeliest neighbouring minima. A saddle was sought at each hump, and any that converged was relaxed down both sides, until saddles, or NEBs with no hump, joined the two ends, or a few rounds had run. The lowest hops found are given, with each sort of end in turn. Rates are from harmonic transition-state theory with quantum modes and no thermal expansion, times Skodje and Truhlar's tunnelling factor for a parabolic barrier. A prefactor is one saddle's rate divided by exp(−barrier/kT), so it includes the zero-point energy, which the barrier leaves out. Every method's rate has r²SCAN's prefactor, in which any other mode within 15 cm⁻¹ of zero counts as 15. The modes are the whole cell's, at the lower cutoff. Structures and charges are r²SCAN's. A metal counts as bonded to O and to H within 2.65 and 2.45 Å for In and 2.75 and 2.45 Å for Hf. A bond to O is broken or made if it passes that by 0.15 Å on both sides. Coordinates are in Å from the O, the vacant site, the H or the middle of two H.", "film's_making": "The film is modelled by 6 cubic and periodic cells of 155 atoms, with no surface and no hydrogen of their own. They're fully oxidised (In at +3, Hf at +4), so no cation dopes them, and they have no carriers. A learned potential cooled each from a melt, at 30 K/ps from 1,900 to 700 K, at no pressure. Its cations began mixed at random, and cells so small can't show whether they would separate. 5 more of this film's cells were dropped for beginning to crystallise. r²SCAN relaxed the cells to zero pressure, though a cube keeps a shear stress, mostly of 1 to 2 GPa, and aged them: it put a vacancy (neutral, and +2) or a proton at each O, or a hydride beside each metal atom, relaxed, undid that and relaxed again, and kept forms that were over 0.04 eV lower with no O–O or metal–metal bond. A wider search can still find lower ones. A sputtered or ALD film isn't made so, and its structure may differ.", "known_errors": "A random sample of defects was repeated, across some tens of amorphous oxides of In or Sn with various other cations. At the same structures, 55 r²SCAN barriers differed in VASP by 0.04 eV (root mean square; 5% of their mean). Against the RPA at the same structures, 227 barriers differed by 14% of their mean in r²SCAN, 8% in HSE06, 7% in DD-PBE0 and 18% in HISS (root mean squares). On average r²SCAN's were 7% lower, and HISS's 7% higher. The following tests are of the same methods in amorphous In–Ga–Zn oxides, and not in this film. At 34 sites r²SCAN's search was repeated with twice the effort and another seed. Of their 50 lowest barriers, 37 stayed within 0.05 eV. The rest moved by a median of 24%, and three several-fold, mostly as the defect began in another form. At the full cutoff and with opposite finite differences, 12 hops' r²SCAN prefactors moved by 0.08 of a decade (root mean square; 20%), but the harmonic approximation itself wasn't tested. Converged again in cells eight times as large, in r²SCAN at the lower cutoff, 61 barriers moved by 0.10 eV (root mean square; 12% of their mean), and most where the defect rearranges the film widely. Nine more had saddles whose filled level lay over r²SCAN's conduction edge or within 0.3 eV of it, and at least four of those ionised. Even with their electrons kept at the defect, the nine fell by 25% on average (17% in HSE06 at those structures), and two by over 75%. ", "lab_check": "Nothing that this method gives for defects in this film has been checked against measurements. Against six measured amorphous oxides with Sn or Mg, HSE06's gaps were on average 31% too narrow, and HISS's and DD-PBE0's 12 and 15% off (root mean squares). What follows is of the same method in oxides of In, Ga and Zn alone. We found no measured barrier or rate that is known to be this defect's, so these values are unchecked. Models of films' anneals and transistors' drift that were built on like calculations have missed their tests against measurements.", "cell": {"atoms": "In50 Hf10 O95", "side_Å": 12.74, "film's_density_g/cm³": 7.47}, "site": "cell 4, site 123 (In3Hf), an O that was chosen at random, apart from its cell's others", "charges": [{"charge": "+2", "start": {"vacant_O_site_in_the_perfect_film,_which_isn't_the_chosen_one": {"its_metals_(and_how_many_O_each_has)": "In at 2.05 Å (6 O), Hf at 2.06 Å (6 O), In at 2.11 Å (7 O)", "Bader_charge_e": -1.3, "electron's_potential_energy_over_the_mean_at_O_eV": 0.46}}, "search": "12 relaxations at neighbouring places, 28 NEBs and 27 saddles", "hops": [{"hop": "the vacancy moves", "saddles_on_the_way": 1, "film's_change": {"furthest_move": "O by 1.97 Å", "move_over_0.5_Å": "8 O and 3 In", "bonds_broken": "7 In–O", "bonds_made": "7 In–O"}, "saddle": {"its_unstable_mode_moves_most": "O", "moving_O's_metals": "In at 2.11 Å (5 O), In at 2.14 Å (6 O), In at 2.36 Å (6 O)", "atoms_within_3.5_Å_of_the_moving_O_xyz": "O 0.00 0.00 0.00; In 0.11 1.96 0.76; In -1.88 -0.41 -0.93; In 1.30 0.33 -1.94; In -1.31 -1.14 2.11; O -2.48 0.24 1.15; O 1.47 2.24 -0.82; O -0.50 -1.12 -2.64; O -2.25 1.67 -1.30; O 2.87 -0.83 -1.08; O -2.36 -2.21 0.03; O 1.00 1.88 2.67; In 2.26 -2.65 -0.32", "imaginary_wavenumber_cm⁻¹": 96}, "end": {"metals_about_the_emptied_site": "In4"}, "end_over_the_start_eV": {"r²SCAN": 0.74, "HSE06": 0.74, "DD-PBE0": 0.74, "HISS": 0.78}, "barrier_eV": {"r²SCAN": 1.17, "HSE06": 1.26, "DD-PBE0": 1.26, "HISS": 1.43, "HSE06, relaxed": 1.26}, "barrier's_range_across_methods": {"eV": 0.26, "percent_of_their_mean": 21}, "zero-point_change_eV": -0.03, "rates": {"100 °C": {"prefactor_THz": 52.0, "log10_of_the_rate_per_second": {"r²SCAN": -2.1, "HSE06": -3.3, "DD-PBE0": -3.2, "HISS": -5.6, "HSE06, relaxed": -3.3}, "range_in_decades": 3.5}, "250 °C": {"prefactor_THz": 47.0, "log10_of_the_rate_per_second": {"r²SCAN": 2.4, "HSE06": 1.5, "DD-PBE0": 1.6, "HISS": -0.1, "HSE06, relaxed": 1.5}, "range_in_decades": 2.5}, "400 °C": {"prefactor_THz": 45.0, "log10_of_the_rate_per_second": {"r²SCAN": 4.9, "HSE06": 4.2, "DD-PBE0": 4.3, "HISS": 2.9, "HSE06, relaxed": 4.2}, "range_in_decades": 2.0}}, "notes": ["At the end, relaxing in HSE06 led to another structure, with a move of 0.7 Å, so that has no value."]}, {"hop": "the vacancy moves", "saddles_on_the_way": 1, "film's_change": {"furthest_move": "O by 2.84 Å", "move_over_0.5_Å": "10 O and 1 In", "bonds_broken": "10 In–O and 2 Hf–O", "bonds_made": "8 In–O and 1 Hf–O"}, "saddle": {"its_unstable_mode_moves_most": "O", "moving_O's_metals": "In at 2.10 Å (6 O), Hf at 2.11 Å (6 O), In at 2.53 Å (6 O), In at 2.61 Å (6 O)", "atoms_within_3.5_Å_of_the_moving_O_xyz": "O 0.00 0.00 0.00; In 1.63 -0.13 1.33; Hf -0.95 -1.68 -0.85; In -1.88 0.42 1.64; O -1.75 -1.59 1.01; In 1.46 0.40 -2.12; O 1.91 1.84 0.34; O 0.79 -1.60 -2.06; O -2.03 -0.54 -2.14; O 2.39 -2.02 0.99; O 1.29 1.39 2.78; O -3.10 1.52 0.29; O 0.02 -3.46 -0.29; Hf 0.76 3.03 1.51", "imaginary_wavenumber_cm⁻¹": 119}, "end": {"metals_about_the_emptied_site": "In3Hf"}, "end_over_the_start_eV": {"r²SCAN": 0.74, "HSE06": 0.78, "DD-PBE0": 0.77, "HISS": 0.86, "HSE06, relaxed": 0.77}, "barrier_eV": {"r²SCAN": 1.18, "HSE06": 1.4, "DD-PBE0": 1.39, "HISS": 1.72, "HSE06, relaxed": 1.39}, "barrier's_range_across_methods": {"eV": 0.53, "percent_of_their_mean": 38}, "zero-point_change_eV": -0.09, "rates": {"100 °C": {"prefactor_THz": 1600.0, "log10_of_the_rate_per_second": {"r²SCAN": -0.8, "HSE06": -3.7, "DD-PBE0": -3.5, "HISS": -8.0, "HSE06, relaxed": -3.6}, "range_in_decades": 7.2}, "250 °C": {"prefactor_THz": 1200.0, "log10_of_the_rate_per_second": {"r²SCAN": 3.7, "HSE06": 1.6, "DD-PBE0": 1.7, "HISS": -1.5, "HSE06, relaxed": 1.7}, "range_in_decades": 5.1}, "400 °C": {"prefactor_THz": 1000.0, "log10_of_the_rate_per_second": {"r²SCAN": 6.1, "HSE06": 4.5, "DD-PBE0": 4.6, "HISS": 2.2, "HSE06, relaxed": 4.6}, "range_in_decades": 4.0}}, "notes": ["Its prefactor is unusually large, as the modes are much softer at the saddle. The harmonic rate may be too high."]}, {"hop": "the vacancy moves", "saddles_on_the_way": 1, "film's_change": {"furthest_move": "O by 2.18 Å", "move_over_0.5_Å": "9 O and 1 In", "bonds_broken": "7 In–O and 1 Hf–O", "bonds_made": "11 In–O and 1 Hf–O"}, "saddle": {"its_unstable_mode_moves_most": "O", "moving_O's_metals": "Hf at 1.95 Å (6 O), In at 2.06 Å (6 O)", "atoms_within_3.5_Å_of_the_moving_O_xyz": "O 0.00 0.00 0.00; Hf 0.20 1.65 1.03; In 0.63 -1.64 1.08; O 1.10 0.17 2.39; O 0.73 -2.24 -1.28; In 1.35 -0.58 -2.37; O 1.35 1.52 -1.93; O -0.81 2.66 -0.35; In -2.36 -0.51 1.53; O -1.47 -2.32 0.78; O -1.42 1.35 2.19; Hf -1.24 -2.88 -1.42; O -2.33 -1.36 -2.22; O 1.80 2.89 0.79", "imaginary_wavenumber_cm⁻¹": 116}, "end": {"metals_about_the_emptied_site": "In3Hf"}, "end_over_the_start_eV": {"r²SCAN": 0.93, "HSE06": 1.06, "DD-PBE0": 1.05, "HISS": 1.21, "HSE06, relaxed": 1.03}, "barrier_eV": {"r²SCAN": 1.31, "HSE06": 1.49, "DD-PBE0": 1.48, "HISS": 1.73, "HSE06, relaxed": 1.46}, "barrier's_range_across_methods": {"eV": 0.42, "percent_of_their_mean": 28}, "zero-point_change_eV": -0.06, "rates": {"100 °C": {"prefactor_THz": 330.0, "log10_of_the_rate_per_second": {"r²SCAN": -3.2, "HSE06": -5.6, "DD-PBE0": -5.5, "HISS": -8.8, "HSE06, relaxed": -5.2}, "range_in_decades": 5.7}, "250 °C": {"prefactor_THz": 280.0, "log10_of_the_rate_per_second": {"r²SCAN": 1.8, "HSE06": 0.1, "DD-PBE0": 0.2, "HISS": -2.2, "HSE06, relaxed": 0.4}, "range_in_decades": 4.0}, "400 °C": {"prefactor_THz": 270.0, "log10_of_the_rate_per_second": {"r²SCAN": 4.6, "HSE06": 3.3, "DD-PBE0": 3.3, "HISS": 1.5, "HSE06, relaxed": 3.5}, "range_in_decades": 3.1}}}]}, {"charge": "0", "start": {"vacant_O_site_in_the_perfect_film": {"its_metals_(and_how_many_O_each_has)": "In at 2.09 Å (6 O), Hf at 2.11 Å (6 O), In at 2.36 Å (7 O), In at 2.45 Å (6 O)", "Bader_charge_e": -1.32, "electron's_potential_energy_over_the_mean_at_O_eV": 0.06}, "trapped_electrons": {"of_the_highest_filled_level": "In with 4 O has 36% (and gains 0.98 e), Hf with 5 O has 6% (and gains 0.09 e)", "closest_of_those_metals": "In–Hf at 3.52 Å, against 3.69 in the perfect film"}}, "search": "14 relaxations at neighbouring places, 15 NEBs and 15 saddles", "ionising": "It can give electrons to the conduction band. In r²SCAN the lowest such way found has its top 0.33 eV over the start. That is only an upper bound, and has no rate, since the band lies well over its true edge at this k-point.", "hops": "None with a converged saddle and its electrons trapped all the way was found within about 3.5 eV, which doesn't show that there is none.", "notes": ["The search went on past any minimum in which its electrons stayed on the same two metals, or in the same lone pair of a Sn, Sb or Ge, and counted that as its own site."]}], "note_on_the_runs": "A run of rough relaxations has up to four, with the time of all and the steps of the longest.", "run_times": ["rough r²SCAN relaxations of a search, in our DFT code, 7 runs (154 atoms): 197 to 2,410 s each on 4 vCPUs (AMD EPYC, Intel Xeon).", "rough r²SCAN bands, with their saddles and descents, in our DFT code, 43 runs (154 atoms): 233 to 4,905 s each on 4 vCPUs (AMD EPYC, Intel Xeon).", "r²SCAN saddle search and single point, in our DFT code, 4 runs (154 atoms): 313 to 1,416 s each on 8 vCPUs (AMD EPYC, Intel Xeon).", "single points in HSE06, DD-PBE0, HISS, with the search for lower states, in our DFT code, 4 runs (154 atoms): 967 to 2,602 s each on 16 vCPUs (AMD EPYC, Intel Xeon).", "HSE06 saddle search and single point, in our DFT code, 2 runs (154 atoms): 2,186 to 2,413 s each on 16 vCPUs (Intel Xeon).", "r²SCAN relaxation and single point, in our DFT code, 3 runs (154 atoms): 322 to 1,513 s each on 8 vCPUs (AMD EPYC, Intel Xeon).", "HSE06 relaxation and single point, in our DFT code, 2 runs (154 atoms): 973 to 1,362 s each on 16 vCPUs (Intel Xeon).", "the whole cell's rough r²SCAN force constants, by finite differences, in our DFT code, 4 runs (154 atoms): 4,800 to 10,834 s each on 16 vCPUs (Intel Xeon).", "single points in HSE06, DD-PBE0, HISS, with the search for lower states, in our DFT code, 2 runs (154 atoms): 53 to 70 s each on one H100.", "HSE06 relaxation and single point, in our DFT code (154 atoms): 21 s on one H100.", "HSE06 saddle search and single point, in our DFT code (154 atoms): 46 s on one H100."]}